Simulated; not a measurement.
{"formula": "Ni3Ga2Te2", "space_group": "R-3m", "property": "magnetic ground state among collinear orders", "method": {"name": "r²SCAN", "program": "dft", "known_error": "On metals of V to Ni other than oxides and halides in our tests, it told rightly whether a magnet has a net moment or is an antiferromagnet in 82 of 96, made strong magnets' net moments 14% too large on average, and gave moments to 13 of 22 that have no magnetic order. Its competing phases and elements may have used any of our builds. Put on one zero, their energies agreed within 0.13 meV per atom in nine of ten, but about one magnetic run in fifty ended in another state."}, "notes": ["The moments are spins alone, and a site's is that within a sphere whose radius is about 0.4 of its atom's shortest bond.", "The values with spin–orbit coupling rest on a further run, with no atom moved and the spins started along c. All the others leave it out.", "Plain r²SCAN's moments in the antiferromagnetic metals that we tested were about right where the measured ones are large, but 1 to 2 μB too high where those are about 2 μB or less. Plain r²SCAN also gives moments, small or large, to many metals that have no magnetic order."], "caution": "Some of these results are doubtful; see the notes after them.", "values": {"magnetic_order": "antiferromagnetic", "kind_of_order_is_decided_in_this_method": true, "net_moment_μB_per_formula_unit": 0.0, "site_moments_μB": {"Ni": [0.28, -0.28]}, "with_spin_orbit": {"sizes_of_spin_moments_μB": {"Ni": 0.24}}, "without_it_on_the_same_k_points": {"sizes_of_spin_moments_μB": {"Ni": 0.25}}, "list_of_orders": [{"order": "the ground state's order (spins opposed in all of the Ni–Ni pairs at 6.90 Å)", "energy_meV_per_magnetic_atom": -4.6}, {"order": "no moments", "energy_meV_per_magnetic_atom": 0}]}, "structure": {"cell": {"a": 4.924, "c": 20.271}, "sites": [["Ni", "9d", 0.5, 0, 0.5], ["Ga", "3a", 0, 0, 0], ["Ga", "3b", 0, 0, 0.5], ["Te", "6c", 0, 0, 0.2681]], "relaxed_in": "r²SCAN", "starting_structure": "a guess, made by putting other elements into a known structure and scaling its cell"}, "ground_state": {"method": "r²SCAN", "program": "dft", "energy_above_hull_meV_per_atom": 300}, "notes_on_the_results": {"notes": ["By their coarse meshes of k-points, the list's energies can be several meV off.", "The crystal's relaxation moved far from the starting structure.", "Spins are parallel out to 6.51 Å, and opposed in all of the Ni–Ni pairs at 6.90 Å and in all at 7.33 Å. The spins form alternating (001) layers, 6.8 Å apart. Only some starts reach its moments, and DFT often gives such a metal moments that the real one lacks, so this one's may not be real.", "This is the lowest state found from 14 collinear starts. The list's distances and energies, per Ni, are from rougher runs with fewer k-points, on one structure close to the final one. With the two compared states relaxed and with the full k-points, this state lies 5.1 meV per Ni below the state without moments."]}}